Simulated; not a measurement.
{"formula": "La4YSn3", "space_group": "I4/mcm", "property": "magnetic ground state among collinear orders", "method": {"name": "r²SCAN", "program": "dft", "known_error": "On metals with no moment on V to Ni or in an f shell in our tests, it told rightly whether a magnet has a net moment or is an antiferromagnet in 4 of 7, gave moments to 7 of 18 that have no magnetic order, and made weak magnets' moments several times too large. Its competing phases and elements may have used any of our builds. Put on one zero, their energies agreed within 0.13 meV per atom in nine of ten, but about one magnetic run in fifty ended in another state."}, "notes": ["The moments are spins alone, and a site's is that within a sphere whose radius is about 0.4 of its atom's shortest bond.", "The values with spin–orbit coupling rest on a further run, with no atom moved and the spins started along c. All the others leave it out.", "The polarisation is averaged over about 0.1 eV.", "r²SCAN can give a metal moments that are too large, or that the real one lacks, and can choose the wrong order."], "caution": "Some of these results are doubtful; see the notes after them.", "values": {"magnetic_order": "ferromagnetic", "kind_of_order_is_decided_in_this_method": false, "net_moment_μB_per_formula_unit": 1.71, "magnetisation_T": 0.078, "site_moments_μB": {"La": 0.12, "Y": 0.33}, "spin_polarisation_at_fermi_level_percent": 54, "with_spin_orbit": {"sizes_of_spin_moments_μB": {"Y": 0.33}, "net_spin_moment_μB_per_formula_unit": 1.59}, "without_it_on_the_same_k_points": {"sizes_of_spin_moments_μB": {"Y": 0.33}, "net_spin_moment_μB_per_formula_unit": 1.58}, "list_of_orders": [{"order": "parallel spins", "energy_meV_per_magnetic_atom": 0}, {"order": "spins opposed in all of the La–La pairs at 5.98 Å", "energy_meV_per_magnetic_atom": 3.2}, {"order": "the ground state's order", "energy_meV_per_magnetic_atom": 7.9}, {"order": "no moments", "energy_meV_per_magnetic_atom": 100}]}, "structure": {"cell": {"a": 12.634, "c": 6.401}, "sites": [["La", "16k", 0.0872, 0.2201, 0], ["Y", "4b", 0, 0.5, 0.25], ["Sn", "4a", 0, 0, 0.25], ["Sn", "8h", 0.1544, 0.6544, 0]], "relaxed_in": "r²SCAN", "starting_structure": "a guess, made by putting other elements into another crystal's structure, and relaxing or resizing it with learned potentials"}, "ground_state": {"method": "r²SCAN", "program": "dft", "energy_above_hull_meV_per_atom": 0}, "notes_on_the_results": {"notes": ["By their coarse meshes of k-points, the list's energies can be several meV off.", "The magnetic order is undecided, since the lowest states are too close to rank with confidence. One of them has opposed spins and no net moment, and the values are for another.", "This is the lowest state found from nine collinear starts. The list's distances and energies, per Y, are from rougher runs with fewer k-points, on the structure relaxed from parallel spins. With the full k-points, and relaxed only where that promised a gain, the best other state lies 3.6 meV per Y higher. Most of the moment lies outside the spheres of the atoms that count as magnetic, so these energies aren't couplings between those atoms' spins."]}}